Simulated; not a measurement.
{"formula": "Ba4Au5Ge3", "space_group": "Cm", "property": "orbital make-up of the electronic states", "method": {"name": "r²SCAN, with Löwdin's projections of the states", "program": "our DFT code", "known_error": "In our tests on 61 crystals, our DFT code and VASP agreed within 0.05 eV on a centre and 1 point on a share nine times in ten, but another choice of orbitals often changes a share by 10 to 60% of itself, and typically moves a centre by 0.1 eV, or by 0.3 for an early metal's d and 0.7 for a metal's p."}, "notes": ["Our DFT code projects the states on free atoms' orbitals, made orthogonal by Löwdin's method, and our own script averages over energy, so counts and shares are approximate.", "A shell's centre is the mean energy of the middle 80% of its filled states, over all its element's atoms, and its marks are the means around their 10% and 90% points. Its count includes its share of the bonds, so a formally empty shell has one too.", "Energies are from the Fermi level, and states are counted down to −12 eV, or −17 for Ba 5p, Ge 4s and Ge 4p. A shell may have gaps between its marks, so its centre is a mean and needn't be a level. Weight in a distant band can pull a mark far out, and the centre too.", "Densities of states are of both spins, and are converged to about 5%, except beside narrow peaks and in dips. Those at the Fermi level are averaged over about 0.1 eV, so beside a steep edge they take in its tail.", "The rest of the states lies in shells that aren't named, such as most elements' outer s, or in no orbital, as between the atoms. Most metals' empty p shells aren't projected on, so their neighbours' counts and shares take in part of that weight.", "The empty d shell of Ba is projected on for the shares, and not for the counts.", "The d shell of Ba is wide enough to take in part of the neighbours' states, so its weight at the Fermi level can be too high.", "These states are calculated without spin–orbit coupling, which would split Au 5d and Ba 5p."], "structure": {"cell": {"a": 12.035, "b": 4.678, "c": 11.698, "beta": 90.04}, "sites": [["Ba", "2a", 0, 0, 0], ["Ba", "2a", 0.1563, 0, 0.2744], ["Ba", "2a", 0.4348, 0, 0.5085], ["Ba", "2a", 0.697, 0, 0.7636], ["Au", "2a", 0.1427, 0, 0.5576], ["Au", "2a", 0.2835, 0, 0.9876], ["Au", "2a", 0.4416, 0, 0.2152], ["Au", "2a", 0.7375, 0, 0.4588], ["Au", "2a", 0.9719, 0, 0.7247], ["Ge", "2a", 0.4078, 0, 0.8009], ["Ge", "2a", 0.724, 0, 0.0776], ["Ge", "2a", 0.8628, 0, 0.256]], "relaxed_in": "r²SCAN", "starting_structure": "a guess, made by putting other elements into another crystal's structure, and relaxing or resizing it with learned potentials"}, "values": {"filled_shells": {"Ba 5p": {"electrons_per_atom": 6.0, "centre_eV": -13.83, "lower_mark_eV": -14.1, "upper_mark_eV": -13.2}, "Au 5d": {"electrons_per_atom": 9.8, "centre_eV": -4.59, "lower_mark_eV": -5.4, "upper_mark_eV": -3.5}, "Ge 4s": {"electrons_per_atom": 1.7, "centre_eV": -8.2, "lower_mark_eV": -9.9, "upper_mark_eV": -3.0}, "Ge 4p": {"electrons_per_atom": 3.5, "centre_eV": -2.34, "lower_mark_eV": -6.1, "upper_mark_eV": -0.5}}, "states_at_the_fermi_level_per_eV_per_atom": 0.3, "mean_states_per_eV_per_atom_in_ranges_from_the_fermi_level": {"−1.5 to 0 eV": 0.45, "−0.3 to 0 eV": 0.32, "0 to 0.3 eV": 0.35, "0 to 1.5 eV": 0.49}, "shares_at_the_fermi_level_percent": {"Ba 5d": 34, "Ge 4p": 31, "Au 5d": 8, "Ge 4s": 3, "the rest": 24}, "states_at_the_fermi_level_per_eV_per_atom_of_its_element": {"Ba 5d": 0.31, "Au 5d": 0.054, "Ge 4s": 0.035, "Ge 4p": 0.38}}, "ground_state": {"method": "r²SCAN", "program": "our DFT code", "energy_above_hull_meV_per_atom": 35, "magnetic_order": "none"}, "notes_on_the_results": {"notes": ["Within 1.5 eV of the Fermi level the density of states, per eV and atom and averaged over about 0.1 eV, is highest (0.75) at +1.45 eV. Within 1.5 eV of the Fermi level it is lowest (0.25) at the lower end of that range."]}, "run_times": {"this_property": ["Our DFT code, r²SCAN single point with density of states, 2 runs (12 atoms, 192 k-points, 1,350-point k-mesh for the density of states): 3.1 to 3.9 min each on 16 vCPUs (AMD EPYC).", "Of these, the runs added for the analysis of the shells (methods run: r²SCAN) used 50 vCPU-minutes.", "Of these, the runs added for the analysis of the Fermi level (methods run: r²SCAN) used 63 vCPU-minutes.", "A calculation may also rest on runs that weren't added for it."]}}